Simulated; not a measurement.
{"property": "how strain changes a point defect's energies", "host": "SiGe ordered as zinc blende", "formula": "SiGe", "defect": "Zn on a site of Si", "symbol": "Zn_Si", "method": "Plane-wave PAW DFT, in a supercell of 256 sites with one k-point away from Γ, Gaussian smearing of 0.01 eV and no symmetry, at 0 K and without vibrations, dispersion or spin–orbit coupling. Each charge starts from its own lowest site, structure and spin, which a search of many sites, rebonded shapes and random moves had found in r²SCAN and HSE06, without strain. HSE06 relaxed the atoms to 0.005 eV/Å without strain, and to 0.01 at each strain of the series. DD-r²SCAN and r²SCAN each moved the atoms again, without strain. Each method has its own lattice and elastic constants, and its cutoff's middle is 390 eV in HSE06, 450 eV in DD-r²SCAN and 450 eV in r²SCAN. DD-r²SCAN is a dielectric-dependent global hybrid on r²SCAN, whose 7.7% of exact exchange is the inverse of r²SCAN's optical permittivity. G₀W₀ gives only the slope of the host's gap, on r²SCAN's orbitals and lattice and among 6×6×6 k-points. Each relaxed cell was searched for lower electronic states, with an open shell's net spin held. A strained one starts from the unstrained structure and magnetic order, so another form may come lower under strain. Dipoles come from the stress less the perfect supercell's, averaged over the defect's own symmetry. Charged formation energies have Kumagai and Oba's correction, with r²SCAN's static permittivity and its slope in the strain. Their dipoles take the band edge's own slope, in place of the program's estimated offset.", "known_error": "Against measurements, and as a share of their mean size, HSE06 missed the volumes of 12 dopants in Si, Ge, GaAs and diamond by 20% on average, the pressure shifts of 16 levels in Si, Ge, GaAs and InP by 19%, and the traceless dipoles of 6 defects in Si and diamond by 26%, with every clear sign right. Most of those levels' shifts are largely the band's own. No other host was checked, and so no oxide or nitride.", "definitions": "Strain and stress are positive in tension. The conventional cell's a lies along x and its b in the plane of x and y, and tensors are listed as xx, yy, zz, yz, xz and xy. The elastic dipole is minus the formation energy's slope in the strain, with the atoms' chemical potentials fixed. The relaxation volume is that energy's slope in the pressure, where 1 Å³ is 6.24 meV/GPa. It's the crystal's change of volume at a fixed number of sites. An atom's listed neighbours are only its nearest, and may leave out bonds that are over about a tenth longer. A charged defect's values depend on where its electrons go, and have the Fermi level tied to the valence band's top unless they name the conduction band. Where a strain splits either edge, dipoles and slopes take its mean, while the series takes the highest valence state and the lowest conduction one. Under biaxial strain the crystal is a film on the named plane with a free face, and under uniaxial stress a bar along the named direction with free sides, both by linear elasticity. Slopes are for the printed orientation under each equivalent plane or direction. The series takes at each sign the one that lowers the energy most, as if the defect could turn. Each charge is oriented and turned by itself, so the difference of two charges' printed slopes needn't be a level's.", "notes": [], "host_crystal": {"space_group": "F-43m", "a_b_c_Å": {"HSE06": [5.551, 5.551, 5.551], "DD-r²SCAN": [5.539, 5.539, 5.539], "r²SCAN": [5.547, 5.547, 5.547]}, "volume_per_atom_Å3": {"HSE06": 21.38, "DD-r²SCAN": 21.24, "r²SCAN": 21.33}, "bulk_modulus_GPa": {"HSE06": 85, "DD-r²SCAN": 87, "r²SCAN": 84}, "elastic_constants_in_HSE06_GPa": {"C11": 150, "C12": 53, "C44": 76}, "band_gap_eV": {"HSE06": 1.1, "DD-r²SCAN": 1.08, "r²SCAN": 0.77}, "gap_under_pressure_meV_per_GPa": {"HSE06": -17.6, "DD-r²SCAN": -16.5, "r²SCAN": -17.5, "G₀W₀": -11.4}, "dipole_to_add_per_unit_charge_for_the_conduction_band_in_HSE06_eV": [-1.5, -1.5, -1.5, 0.0, 0.0, 0.0]}, "states": [{"charge": 0, "net_spin_μB": 2, "structure_in_HSE06": {"point_group_within_0.04_Å": "3m", "in_words": "One Zn has 4 Ge at 2.37 to 2.48 Å, and lies on a site of Si, which in the perfect crystal has 4 neighbours at a mean 2.40 Å. The largest moments, in μB, are 0.20 on Zn, 0.20 on Ge, 0.19 on Ge and 0.19 on Ge.", "nearest_atoms_Å": ["Zn 0.00 0.00 0.00", "Ge 1.37 1.37 1.37", "Ge 1.34 -1.47 -1.47", "Ge -1.47 1.34 -1.47", "Ge -1.48 -1.47 1.35"]}, "Bader_charges_and_volumes_in_HSE06": "Zn +0.25 e and 17.9 Å³; the perfect host's Ge -0.29 e and 23.2 Å³; the perfect host's Si +0.29 e and 19.6 Å³", "elastic_dipole_eV": {"HSE06": [2.2, 2.2, 2.2, 2.6, 2.6, 2.6], "DD-r²SCAN": [1.7, 1.7, 1.7, 2.6, 2.6, 2.6], "r²SCAN": [1.4, 1.4, 1.4, 2.5, 2.5, 2.5]}, "relaxation_volume_Å3": {"HSE06": 4.2, "DD-r²SCAN": 3.1, "r²SCAN": 2.8}, "slopes_of_the_formation_energy": {"meV_per_%_of_biaxial_strain": {"(0 0 1), (0 1 0), (1 0 0)": {"HSE06": -29, "DD-r²SCAN": -22, "r²SCAN": -19}}, "meV_per_%_of_strain_under_uniaxial_stress": {"[1 1 0], [0 1 1], [1 0 1]": {"HSE06": -40, "DD-r²SCAN": -37, "r²SCAN": -35}, "[1 -1 0], [1 0 -1], [0 1 -1]": {"HSE06": 13, "DD-r²SCAN": 16, "r²SCAN": 17}}}}, {"charge": -1, "net_spin_μB": 1, "structure_in_HSE06": {"point_group_within_0.04_Å": "3m", "in_words": "One Zn has 4 Ge at 2.39 to 2.54 Å, and lies on a site of Si, which in the perfect crystal has 4 neighbours at a mean 2.40 Å. The largest moments, in μB, are 0.25 on Ge and 0.10 on Zn.", "nearest_atoms_Å": ["Zn 0.00 0.00 0.00", "Ge 1.33 -1.33 -1.47", "Ge -1.47 -1.33 1.33", "Ge 1.33 1.47 1.33", "Ge -1.46 1.46 -1.46"]}, "Bader_charges_and_volumes_in_HSE06": "Zn +0.26 e and 17.4 Å³", "elastic_dipole_eV": {"HSE06": [2.0, 2.0, 2.0, 2.4, -2.4, 2.4], "DD-r²SCAN": [1.5, 1.5, 1.5, 2.5, -2.5, 2.5], "r²SCAN": [1.3, 1.3, 1.3, 2.5, -2.5, 2.5]}, "relaxation_volume_Å3": {"HSE06": 3.8, "DD-r²SCAN": 2.8, "r²SCAN": 2.5}, "relaxation_volume_with_the_Fermi_level_at_the_conduction_band_Å3": {"HSE06": 6.6, "DD-r²SCAN": 5.5, "r²SCAN": 5.3}, "slopes_of_the_formation_energy": {"meV_per_%_of_biaxial_strain": {"(0 0 1), (0 1 0), (1 0 0)": {"HSE06": -26, "DD-r²SCAN": -20, "r²SCAN": -17}}, "meV_per_%_of_strain_under_uniaxial_stress": {"[1 1 0], [1 0 -1], [0 1 1]": {"HSE06": -38, "DD-r²SCAN": -35, "r²SCAN": -34}, "[1 -1 0], [0 1 -1], [1 0 1]": {"HSE06": 13, "DD-r²SCAN": 16, "r²SCAN": 17}}}}, {"charge": -2, "net_spin_μB": 0, "structure_in_HSE06": {"point_group_within_0.04_Å": "-43m", "in_words": "One Zn has 4 Ge at 2.39 Å, and lies on a site of Si, which in the perfect crystal has 4 neighbours at a mean 2.40 Å.", "nearest_atoms_Å": ["Zn 0.00 0.00 0.00", "Ge 1.38 -1.38 -1.38", "Ge -1.38 1.38 -1.38", "Ge -1.38 -1.38 1.38", "Ge 1.38 1.38 1.38"]}, "Bader_charges_and_volumes_in_HSE06": "Zn +0.28 e and 16.7 Å³", "elastic_dipole_eV": {"HSE06": [2.0, 2.0, 2.0, 0.0, 0.0, 0.0], "DD-r²SCAN": [1.6, 1.6, 1.6, 0.0, 0.0, 0.0], "r²SCAN": [1.4, 1.4, 1.4, 0.0, 0.0, 0.0]}, "relaxation_volume_Å3": {"HSE06": 3.8, "DD-r²SCAN": 3.0, "r²SCAN": 2.7}, "relaxation_volume_with_the_Fermi_level_at_the_conduction_band_Å3": {"HSE06": 9.5, "DD-r²SCAN": 8.3, "r²SCAN": 8.3}, "slopes_of_the_formation_energy": {"meV_per_%_of_biaxial_strain": {"(0 0 1), (0 1 0), (1 0 0)": {"HSE06": -26, "DD-r²SCAN": -21, "r²SCAN": -18}}, "meV_per_%_of_strain_under_uniaxial_stress": {"[1 1 0], [1 -1 0], [1 0 -1], [0 1 1], [0 1 -1], [1 0 1]": {"HSE06": -13, "DD-r²SCAN": -10, "r²SCAN": -9}}}}], "levels": [{"transition": "(0/-1)", "above_the_valence_band_eV": {"HSE06": 0.14, "DD-r²SCAN": 0.14, "r²SCAN": 0.04}, "growth_of_its_distance_from_the_valence_band_meV_per_GPa": {"HSE06": -3, "DD-r²SCAN": -2, "r²SCAN": -2}, "growth_of_its_distance_from_the_conduction_band_meV_per_GPa": {"HSE06": -15, "DD-r²SCAN": -15, "r²SCAN": -16}}, {"transition": "(-1/-2)", "above_the_valence_band_eV": {"HSE06": 0.4, "DD-r²SCAN": 0.39, "r²SCAN": 0.26}, "growth_of_its_distance_from_the_valence_band_meV_per_GPa": {"HSE06": 0, "DD-r²SCAN": 1, "r²SCAN": 1}, "growth_of_its_distance_from_the_conduction_band_meV_per_GPa": {"HSE06": -18, "DD-r²SCAN": -18, "r²SCAN": -19}}], "agreement_of_the_methods": "Each of the defect's volumes and slopes has 3 methods. Of the 15 that aren't close to zero, they agree on every sign, and their range is a median 28% of the largest size.", "series_in_HSE06": {"hydrostatic_pressure": {"volume_change_%": [-1.5, 0.0, 1.5], "pressure_GPa": [1.32, 0.0, -1.23], "band_gap_eV": [1.074, 1.096, 1.118], "charge_0": {"change_in_formation_energy_meV": [32, 0, -35], "mean_distance_from_Zn_to_its_4_nearest_Ge_Å": [2.438, 2.454, 2.47]}, "charge_-1": {"change_in_formation_energy_meV": [29, 0, -32], "mean_distance_from_Zn_to_its_4_nearest_Ge_Å": [2.414, 2.428, 2.443]}, "charge_-2": {"change_in_formation_energy_meV": [30, 0, -33], "mean_distance_from_Zn_to_its_4_nearest_Ge_Å": [2.381, 2.393, 2.405]}, "(0/-1)_above_the_valence_band_eV": [0.138, 0.141, 0.144], "(-1/-2)_above_the_valence_band_eV": [0.401, 0.401, 0.4]}, "biaxial_strain_on_(0 0 1)_unless_another_is_named": {"strain_%": [-2.0, -1.0, 0.0, 1.0, 2.0], "stress_GPa": [-3.53, -1.71, 0.0, 1.6, 3.09], "volume_change_per_unit_strain": 1.29, "band_gap_eV": [0.855, 0.977, 1.096, 0.923, 0.755], "rise_of_the_valence_top_beyond_its_mean_slope_meV": [99, 47, 0, 88, 174], "what_spin–orbit_coupling_would_add_to_that_rise_meV": [1, 0, 0, -29, -40], "charge_0": {"change_in_formation_energy_meV": [-96, -21, 0, -62, -138], "mean_distance_from_Zn_to_its_4_nearest_Ge_Å": [2.42, 2.433, 2.454, 2.468, 2.481]}, "charge_-1": {"change_in_formation_energy_meV": [-130, -48, 0, -135, -304], "mean_distance_from_Zn_to_its_4_nearest_Ge_Å": [2.399, 2.411, 2.428, 2.435, 2.441]}, "charge_-2": {"change_in_formation_energy_meV": [-156, -71, 0, -206, -413], "mean_distance_from_Zn_to_its_4_nearest_Ge_Å": [2.372, 2.382, 2.393, 2.404, 2.415]}, "(0/-1)_above_the_valence_band_eV": [0.108, 0.114, 0.141, 0.068, -0.025], "notes": ["At +2%, (0/-1) lies in the valence band, so the charge 0 isn't stable in the gap there, though the supercell holds it."], "(-1/-2)_above_the_valence_band_eV": [0.374, 0.378, 0.401, 0.33, 0.292]}, "uniaxial_stress_along_[1 1 0]_unless_another_is_named": {"strain_%": [-1.0, 0.0, 1.0], "stress_GPa": [-1.62, 0.0, 1.55], "volume_change_per_unit_strain": 0.62, "band_gap_eV": [0.991, 1.096, 1.006], "rise_of_the_valence_top_beyond_its_mean_slope_meV": [71, 0, 42], "what_spin–orbit_coupling_would_add_to_that_rise_meV": [-24, 0, -8], "charge_0": {"direction": ["[1 -1 0]", null, "[1 1 0]"], "change_in_formation_energy_meV": [-19, 0, -62], "mean_distance_from_Zn_to_its_4_nearest_Ge_Å": [2.447, 2.454, 2.461]}, "charge_-1": {"direction": ["[1 -1 0]", null, "[1 1 0]"], "change_in_formation_energy_meV": [-106, 0, -80], "mean_distance_from_Zn_to_its_4_nearest_Ge_Å": [2.417, 2.428, 2.434]}, "charge_-2": {"change_in_formation_energy_meV": [-131, 0, -97], "mean_distance_from_Zn_to_its_4_nearest_Ge_Å": [2.388, 2.393, 2.398]}, "(0/-1)_above_the_valence_band_eV": [0.053, 0.141, 0.124], "(-1/-2)_above_the_valence_band_eV": [0.376, 0.401, 0.383]}}, "run_times": ["HSE06 relaxation and search for lower states of the perfect supercell, in the DFT code (256 atoms): 55 s on one H200.", "HSE06 relaxation and search for lower states, in the DFT code, 4 runs (256 atoms): 65 to 144 s each on one H200.", "HSE06 relaxations and searches for lower states under strain of the perfect supercell, in the DFT code, 4 runs (256 atoms): 92 to 180 s each on one H200.", "HSE06 relaxations and searches for lower states under strain, in the DFT code, 3 runs (256 atoms): 423 to 558 s each on one H200.", "DD-r²SCAN relaxation and search for lower states of the perfect supercell, in the DFT code (256 atoms): 74 s on one H200.", "DD-r²SCAN relaxation and search for lower states, in the DFT code, 3 runs (256 atoms): 78 to 117 s each on one H200.", "r²SCAN relaxation and search for lower states of the perfect supercell, in the DFT code (256 atoms): 131 s on 32 vCPUs (AMD EPYC).", "r²SCAN relaxation and search for lower states, in the DFT code, 3 runs (256 atoms): 167 to 849 s each on 32 vCPUs (AMD EPYC, Intel Xeon)."]}